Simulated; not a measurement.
{"material": "amorphous Si₅₄La₄₆ oxynitride with 39% N", "family": "silicate, aluminate and oxynitride glasses", "design": {"Al": 0, "Mg": 0, "Sr": 0, "La": 46, "Y": 0, "Sc": 0, "Ta": 0, "Ti": 0, "nitrogen": 39}, "nominal_atomic_percent": {"Si": 21.76, "La": 18.54, "O": 36.41, "N": 23.28}, "method": "One small cell of this glass, which a learned potential quenched from the melt. r²SCAN in the DFT code relaxed the atoms without spin, in a cell whose volume the potential had set, and HSE06 was run on the result. A gap lies between a cell's highest filled and lowest empty levels at Γ, so tail and defect states count. The formation energy is from the elements' crystals and O₂ and N₂ molecules, with no correction. The quench is many orders of magnitude faster than any real melt's, and the glass has no hydrogen or pores, so a deposited film may be denser or lighter. This composition may crystallise, unmix or lose nitrogen when it is really melted.", "check_against_measurements": "None of these values has been checked against measurements.", "atoms_in_the_cell": {"La": 15, "N": 19, "O": 30, "Si": 18}, "shows_crystalline_order": false, "formation_energy_ev_per_atom": -2.548, "r2scan_gap_ev": 3.038, "hse06_gap_ev": 3.947, "relaxation": {"converged": true, "steps": 7, "energy_change_ev": -0.154, "largest_force_left_ev_per_angstrom": 0.052}, "structure_from_the_learned_potential": {"cubic_cell_side_angstrom": 10.548, "positions_angstrom": {"La": [[8.732, 0.12, 0.973], [4.564, 0.088, 7.452], [8.213, 8.392, 7.382], [7.354, 7.204, 0.605], [6.94, 3.677, 0.601], [10.47, 2.945, 3.535], [7.349, 5.467, 3.956], [2.215, 8.927, 5.042], [3.316, 3.445, 9.001], [0.784, 6.317, 9.021], [10.356, 2.84, 7.268], [0.949, 10.042, 8.919], [2.525, 4.982, 5.533], [6.578, 9.461, 3.625], [3.803, 0.455, 1.984]], "N": [[6.464, 9.58, 1.147], [1.946, 2.071, 1.985], [1.798, 4.639, 3.133], [6.774, 9.878, 8.85], [10.031, 2.882, 1.046], [3.28, 6.524, 1.868], [3.852, 6.907, 4.684], [4.402, 6.949, 7.486], [8.473, 5.154, 1.644], [0.66, 5.63, 0.77], [3.862, 2.993, 3.877], [3.527, 5.753, 9.683], [9.193, 6.957, 4.555], [9.333, 4.619, 9.532], [7.051, 6.151, 8.746], [6.425, 6.577, 6.026], [3.821, 3.789, 1.024], [9.422, 6.215, 7.298], [6.391, 1.739, 7.64]], "O": [[4.418, 0.181, 10.054], [6.407, 3.495, 2.814], [7.427, 1.597, 10.18], [6.337, 3.195, 5.265], [5.642, 1.058, 3.543], [1.591, 2.716, 5.292], [5.682, 5.655, 0.78], [5.005, 8.153, 9.888], [5.098, 9.058, 5.733], [2.254, 10.103, 7.036], [0.895, 7.376, 2.946], [2.433, 8.153, 9.1], [3.958, 8.933, 2.976], [1.649, 4.346, 7.724], [10.179, 4.534, 5.339], [3.801, 2.069, 6.478], [8.162, 9.831, 5.471], [9.88, 8.468, 9.077], [7.959, 3.94, 7.244], [9.94, 1.347, 5.381], [9.082, 0.842, 8.262], [1.437, 2.095, 9.623], [5.393, 4.338, 7.467], [10.435, 9.409, 4.21], [5.907, 7.151, 2.957], [8.914, 8.419, 2.262], [1.054, 6.787, 5.913], [8.684, 0.598, 3.233], [2.881, 0.513, 4.351], [0.5, 0.308, 0.63]], "Si": [[9.811, 4.603, 0.67], [4.06, 5.462, 0.732], [0.868, 1.948, 0.647], [10.089, 6.136, 5.75], [5.875, 5.97, 7.546], [1.581, 6.028, 2.141], [4.245, 7.315, 3.053], [3.825, 7.308, 9.083], [5.559, 2.64, 3.885], [2.999, 1.952, 5.057], [9.32, 0.067, 4.649], [6.499, 3.204, 6.909], [9.95, 7.946, 3.427], [2.864, 3.468, 2.414], [5.69, 9.672, 10.195], [7.476, 0.923, 8.665], [8.431, 5.258, 8.273], [4.944, 7.433, 5.887]]}}, "structure_relaxed_by_dft": {"cubic_cell_side_angstrom": 10.548, "positions_angstrom": {"La": [[8.763, 0.148, 0.972], [4.592, 0.056, 7.413], [8.211, 8.357, 7.35], [7.328, 7.228, 0.577], [6.935, 3.668, 0.596], [10.454, 2.926, 3.511], [7.376, 5.477, 3.914], [2.195, 8.933, 5.029], [3.321, 3.447, 8.993], [0.777, 6.328, 8.993], [10.356, 2.833, 7.293], [0.996, 10.029, 8.929], [2.524, 4.982, 5.494], [6.582, 9.46, 3.605], [3.792, 0.461, 1.983]], "N": [[6.443, 9.619, 1.157], [1.949, 2.079, 1.985], [1.785, 4.648, 3.117], [6.778, 9.87, 8.86], [10.047, 2.871, 1.042], [3.274, 6.519, 1.858], [3.821, 6.912, 4.68], [4.439, 7.009, 7.496], [8.486, 5.126, 1.672], [0.656, 5.623, 0.745], [3.864, 2.988, 3.875], [3.537, 5.757, 9.691], [9.193, 7.002, 4.587], [9.332, 4.618, 9.537], [7.057, 6.163, 8.734], [6.409, 6.544, 5.991], [3.832, 3.799, 1.041], [9.421, 6.182, 7.297], [6.37, 1.757, 7.718]], "O": [[4.381, 0.176, 10.061], [6.43, 3.471, 2.848], [7.428, 1.58, 10.225], [6.312, 3.178, 5.307], [5.646, 1.05, 3.602], [1.59, 2.724, 5.29], [5.695, 5.677, 0.787], [5.005, 8.154, 9.919], [5.142, 9.046, 5.699], [2.287, 10.05, 7.013], [0.861, 7.358, 2.919], [2.447, 8.159, 9.12], [3.902, 8.935, 2.975], [1.65, 4.318, 7.719], [10.108, 4.533, 5.292], [3.775, 2.069, 6.487], [8.167, 9.831, 5.423], [9.914, 8.464, 9.003], [7.938, 3.926, 7.279], [10.012, 1.279, 5.43], [9.078, 0.876, 8.311], [1.459, 2.114, 9.622], [5.374, 4.361, 7.482], [10.44, 9.412, 4.173], [5.878, 7.18, 2.958], [8.877, 8.414, 2.268], [1.05, 6.764, 5.913], [8.748, 0.683, 3.243], [2.882, 0.513, 4.37], [0.53, 0.311, 0.61]], "Si": [[9.818, 4.587, 0.666], [4.077, 5.465, 0.734], [0.883, 1.944, 0.637], [10.077, 6.127, 5.745], [5.876, 5.986, 7.534], [1.565, 6.031, 2.115], [4.217, 7.321, 3.051], [3.834, 7.314, 9.092], [5.565, 2.635, 3.911], [2.994, 1.958, 5.06], [9.337, 0.068, 4.64], [6.472, 3.203, 6.947], [9.933, 7.948, 3.416], [2.869, 3.476, 2.418], [5.674, 9.689, 10.199], [7.474, 0.921, 8.708], [8.425, 5.242, 8.28], [4.946, 7.426, 5.863]]}}, "run_times": ["a learned potential's quench at 7 K/ps in LAMMPS, 4 melts to a run, 4 runs (397 to 402 atoms): 4,176 to 4,392 s each on 4 vCPUs (AMD EPYC).", "a learned potential's quench of 6 small cells in LAMMPS (82 atoms): 192 s on 4 vCPUs (AMD EPYC).", "r²SCAN relaxation, 6 runs (79 to 82 atoms): 43 to 72 s each on 16 vCPUs (Intel Xeon).", "r²SCAN single point, 6 runs (79 to 82 atoms): 9 to 13 s each on 16 vCPUs (Intel Xeon).", "HSE06 single point, 6 runs (79 to 82 atoms): 23 to 42 s each on 16 vCPUs (Intel Xeon)."]}